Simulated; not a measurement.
{"material": "Pm-3m CsPbF₃(100) on P-3m1 La₂O₂S(0001)", "family": "junctions of semiconductors and insulators", "design": {"substrate": "La2O2S", "film": "CsPbF3", "fit": 1}, "method": "One abrupt interface between two stoichiometric slabs in vacuum, at 0 K, with the film strained to the substrate. Indices are on the axes of each space group's standard setting. Each crystal was relaxed beforehand in r²SCAN+rVV10 in VASP. The learned potential PET-MAD ranked its faces and endings, and with D3 chose the arrangement, and but for magnetic metals and some other magnets set the film's thinning and inner displacements and each slab's far face, which DFT holds as they are. r²SCAN+rVV10 in our DFT code (PAW, 480 eV, dipole correction) relaxed up to 6 Å on each side of the interface, and the same atoms of each slab alone, for up to three pairs of endings. The values are those of the pair with the highest work of separation less the cost of its two cuts, which is the potential's less what the bare slabs gain in DFT. Band edges are those of the unstrained bulk crystals in HSE06, plus any spin–orbit shift, lined up by the atoms' potentials in each slab's middle, and followed to the interface along any field there. The spin–orbit shifts of CsPbF₃ are HSE06's own, on that build. They're how far the whole zone's edges move, against the mean potential, when the coupling is turned on. The spin–orbit shifts of La₂O₂S are from r²SCAN in VASP.", "check_against_measurements": {"summary": "The valence offsets were compared with published measurements on 103 pairs, whatever face was measured, and the conduction offsets on 40, many of them derived from measured gaps. They were 0.91 and 0.93 eV off (root mean square). Half of the valence offsets were within 0.38 eV, but 19 missed by over 1 eV, and the worst by 3.9 eV. Sorted afterwards, those with a face that is said to be made neutral by a partly filled plane, or with a warning of a field, did no better than predicting no change, and those with a gap of over 6 eV were about 1.2 eV off. The work and the dipole are unchecked. About a fifth of the library was added after this comparison: most of its magnets, ordered alloys and semimetals, every crystal of over 24 atoms, and those with Pr, Nd or a noble gas.", "properties": {"valence offset": {"bar": "missed, with a mean error in a change of 0.92 eV, against a bar of 0.35 and 1.76 for predicting no change", "least_change_taken_as_resolved": "0.95 eV"}, "conduction offset": {"bar": "missed, with a mean error in a change of 0.70 eV, against a bar of 0.35 and 1.42 for predicting no change", "least_change_taken_as_resolved": "0.95 eV"}}}, "warnings": ["Nothing tests how far the two crystals would react in time, or whether this interface could be grown. Other faces, endings or oxygen contents can give very different values."], "caution": "Some of these results are doubtful; see the notes after them.", "substrate": {"formula": "La2O2S", "space_group": "P-3m1", "lattice_lengths_A": [4.042, 4.042, 6.931], "face": "(0001)", "cells_in_the_ending": 1, "outer_planes_before_relaxing": "O, La at 0.6 Å, S at 2.6 Å", "on_the_relaxed_bare_face": "each element's outermost atom lies at a depth of 0.0 Å for O, 0.6 Å for La and 2.5 Å for S", "hse06_gap_eV": 4.08, "r2scan_rvv10_gap_without_spin_orbit_coupling_eV": 3.34, "spin_orbit_coupling_included": true, "bare_ionisation_energy_eV": 5.58, "bare_electron_affinity_eV": 1.49}, "film": {"formula": "CsPbF3", "space_group": "Pm-3m", "lattice_lengths_A": [4.801, 4.801, 4.801], "face": "(100)", "cells_in_the_ending": 1, "outer_planes_before_relaxing": "PbF₂, CsF at 2.4 Å", "on_the_relaxed_bare_face": "each element's outermost atom lies at a depth of 0.0 Å for Pb, 0.4 Å for F and 2.3 Å for Cs", "note": "The lattice lengths are the unstrained crystal's, and the bare levels the strained film's.", "hse06_gap_eV": 2.59, "r2scan_rvv10_gap_without_spin_orbit_coupling_eV": 3.04, "spin_orbit_coupling_included": true, "bare_ionisation_energy_eV": 4.68, "bare_electron_affinity_eV": 2.09}, "fit": "3 cells of CsPbF₃(100) on 5 of La₂O₂S(0001), with [011] along [1-100], in 70.8 Å² and 135 atoms; the film is strained by +3.1% and −0.8% in the plane and −0.2% along its normal", "values": {"valence_offset_eV": 0.67, "conduction_offset_eV": -0.82, "work_of_separation_J_per_m2": 0.62, "shortest_distance_across_A": 2.24, "interface_dipole_eV": -0.23, "alignment": "straddling (type I), with the lower conduction edge in CsPbF₃ and the higher valence edge in CsPbF₃"}, "standard_errors": {}, "definitions": {"valence_offset_eV": "The film's valence edge less the substrate's.", "conduction_offset_eV": "The film's conduction edge less the substrate's.", "work_of_separation_J_per_m2": "The energy to part the interface into two relaxed slabs, with the film still strained.", "shortest_distance_across_A": "The shortest distance between an atom of the substrate and one of the film.", "interface_dipole_eV": "How far joining raises the film's levels against the substrate's, from where a common vacuum level puts them."}, "search": ["the learned potential PET-MAD, with D3's dispersion, relaxed 32 placings of 2 pairs of endings, and has a work of separation of 0.65 J/m² for this one", "La₂O₂S ends, before relaxing and in one cell of its face, in O, La at 0.6 Å, S at 2.6 Å", "CsPbF₃ ends, before relaxing and in one cell of its face, in PbF₂, CsF at 2.4 Å"], "other_endings": ["in the same DFT with CsPbF₃ ending in CsF, PbF₂ at 2.4 Å, which ranks 0.06 J/m² behind: valence offset −0.03 eV, conduction offset −1.52 eV, dipole −1.63 eV and work of separation 0.55 J/m², with a bare ionisation energy of 3.98 eV for CsPbF₃ and F–La nearest across (its joined cell's furthest atom, of F, moved 1.10 Å)"], "bonding": "shortest distance across 2.24 Å (Pb–O, the film's atom first); contacts within 1.17 times their covalent radii and 0.7 Å of both atoms' shortest: Pb–O 4.2 per nm² at 2.24–2.41 Å, F–La 7.1 per nm² at 2.44–2.52 Å", "structure": {"cell_A": [[0.0, 7.002, 0.0], [-10.106, -3.501, 0.0], [0.0, 0.0, 51.2]], "symbols": "O La S La O O La S La O O La S La O O La S La O O La S La O O La S La O O La S La O O La S La O O La S La O O La S La O O La S La O O La S La O O La S La O O La S La O O La S La O Cs F Pb F F Cs F Pb F F Cs F Pb F F Cs F Pb F F Cs F Pb F F Cs F Pb F F Cs F Pb F F Cs F Pb F F Cs F Pb F F Cs F Pb F F Cs F Pb F F Cs F Pb F F", "substrate_atoms": 75, "positions_from_the_learned_potential_A": [[-8.09, 2.33, 6.57], [-6.07, 1.16, 7.14], [-8.09, 0.0, 9.11], [-8.09, 2.33, 11.07], [-6.06, 1.17, 11.7], [-8.08, 2.33, 13.48], [-6.06, 1.17, 14.11], [-8.08, 0.0, 16.06], [-8.08, 2.33, 18.0], [-6.06, 1.17, 18.63], [-8.08, 2.33, 20.41], [-6.07, 1.17, 21.05], [-8.04, 0.03, 22.96], [-8.17, 2.43, 24.94], [-6.17, 1.25, 25.66], [-4.05, 2.33, 6.57], [-2.03, 1.16, 7.14], [-4.05, 0.0, 9.11], [-4.05, 2.33, 11.07], [-2.02, 1.17, 11.7], [-4.04, 2.33, 13.48], [-2.02, 1.17, 14.11], [-4.04, 0.0, 16.06], [-4.04, 2.33, 18.0], [-2.02, 1.17, 18.63], [-4.04, 2.33, 20.41], [-2.03, 1.17, 21.05], [-4.05, -0.02, 23.04], [-4.09, 2.27, 24.96], [-1.98, 1.13, 25.65], [-6.07, -1.17, 6.57], [-4.05, 4.66, 7.14], [-6.07, 3.5, 9.11], [-6.07, -1.17, 11.07], [-4.04, 4.67, 11.7], [-6.06, -1.17, 13.48], [-4.04, 4.67, 14.11], [-6.06, 3.5, 16.06], [-6.06, -1.17, 18.0], [-4.04, 4.67, 18.63], [-6.06, -1.17, 20.41], [-4.05, 4.66, 21.05], [-6.03, 3.5, 23.0], [-6.1, -1.18, 25.0], [-4.04, 4.54, 25.67], [-0.01, 2.33, 6.57], [-8.09, -2.34, 7.14], [-0.0, 0.0, 9.11], [-0.01, 2.33, 11.07], [-8.08, -2.33, 11.7], [-0.0, 2.33, 13.48], [-8.08, -2.33, 14.11], [0.0, 0.0, 16.06], [-0.0, 2.33, 18.0], [-8.08, -2.33, 18.63], [-0.0, 2.33, 20.41], [-8.09, -2.33, 21.05], [-0.04, 0.04, 22.96], [-10.01, -1.1, 24.95], [-8.03, -2.25, 25.38], [-2.03, 5.83, 6.57], [-0.01, 4.66, 7.14], [-2.03, 3.5, 9.11], [-2.03, 5.83, 11.07], [-0.0, 4.67, 11.7], [-2.02, 5.83, 13.48], [-0.0, 4.67, 14.11], [-2.02, 3.5, 16.06], [-2.02, 5.83, 18.0], [-0.0, 4.67, 18.63], [-2.02, 5.83, 20.41], [-0.0, 4.67, 21.05], [-2.07, 3.46, 22.99], [-1.96, 5.74, 24.92], [-0.0, 4.68, 25.31], [-4.15, 1.7, 44.42], [-4.19, 5.22, 44.63], [-4.14, 5.21, 42.33], [-2.48, 3.39, 42.41], [-5.84, 3.51, 42.41], [-4.18, 1.71, 39.81], [-4.18, 5.21, 39.81], [-4.18, 5.21, 37.42], [-2.49, 3.46, 37.42], [-5.86, 3.46, 37.42], [-4.18, 1.71, 35.02], [-4.18, 5.21, 35.02], [-4.18, 5.21, 32.62], [-2.49, 3.46, 32.62], [-5.86, 3.46, 32.62], [-4.15, 1.67, 30.81], [-3.85, -1.16, 30.17], [-4.04, 4.55, 28.05], [-3.98, 2.02, 27.47], [-5.92, 3.38, 28.94], [-0.78, 5.2, 44.42], [-0.82, 1.72, 44.63], [-0.78, 1.71, 42.33], [-9.22, 3.39, 42.41], [-2.47, 0.01, 42.41], [-0.81, 5.21, 39.81], [-0.81, 1.71, 39.81], [-0.81, 1.71, 37.42], [-9.23, 3.46, 37.42], [-2.49, -0.04, 37.42], [-0.81, 5.21, 35.02], [-0.81, 1.71, 35.02], [-0.81, 1.71, 32.62], [-9.23, 3.46, 32.62], [-2.49, -0.04, 32.62], [-0.7, 5.02, 30.33], [-1.04, 2.06, 30.24], [-1.79, 1.05, 27.87], [-8.34, 2.49, 27.35], [-1.86, 5.73, 27.38], [-7.52, -1.8, 44.42], [-7.56, 1.72, 44.63], [-7.51, 1.71, 42.33], [-5.85, -0.11, 42.41], [-9.21, 0.01, 42.41], [-7.54, -1.79, 39.81], [-7.54, 1.71, 39.81], [-7.54, 1.71, 37.42], [-5.86, -0.04, 37.42], [-9.23, -0.04, 37.42], [-7.54, -1.79, 35.02], [-7.54, 1.71, 35.02], [-7.54, 1.71, 32.62], [-5.86, -0.04, 32.62], [-9.23, -0.04, 32.62], [-8.1, -1.84, 29.73], [-7.84, 1.23, 30.21], [-6.56, 1.34, 28.05], [-5.81, -1.14, 27.46], [-10.05, -1.21, 27.38]], "relaxed_positions_A": [[-8.09, 2.33, 6.57], [-6.07, 1.16, 7.14], [-8.09, 0.0, 9.11], [-8.09, 2.33, 11.07], [-6.06, 1.17, 11.7], [-8.08, 2.33, 13.48], [-6.06, 1.17, 14.11], [-8.08, 0.0, 16.06], [-8.08, 2.33, 18.0], [-6.06, 1.17, 18.63], [-8.08, 2.33, 20.41], [-6.07, 1.17, 21.05], [-8.04, 0.03, 22.97], [-8.16, 2.42, 24.94], [-6.16, 1.23, 25.65], [-4.05, 2.33, 6.57], [-2.03, 1.16, 7.14], [-4.05, 0.0, 9.11], [-4.05, 2.33, 11.07], [-2.02, 1.17, 11.7], [-4.04, 2.33, 13.48], [-2.02, 1.17, 14.11], [-4.04, 0.0, 16.06], [-4.04, 2.33, 18.0], [-2.02, 1.17, 18.63], [-4.04, 2.33, 20.41], [-2.02, 1.17, 21.04], [-4.05, -0.02, 23.03], [-4.08, 2.27, 24.94], [-1.99, 1.14, 25.64], [-6.07, -1.17, 6.57], [-4.05, 4.66, 7.14], [-6.07, 3.5, 9.11], [-6.07, -1.17, 11.07], [-4.04, 4.67, 11.7], [-6.06, -1.17, 13.48], [-4.04, 4.67, 14.11], [-6.06, 3.5, 16.06], [-6.06, -1.17, 18.0], [-4.04, 4.67, 18.63], [-6.06, -1.17, 20.41], [-4.04, 4.66, 21.05], [-6.03, 3.49, 23.01], [-6.1, -1.19, 24.98], [-4.03, 4.54, 25.66], [-0.01, 2.33, 6.57], [-8.09, -2.34, 7.14], [-0.0, 0.0, 9.11], [-0.01, 2.33, 11.07], [-8.08, -2.33, 11.7], [0.0, 2.33, 13.48], [-8.08, -2.33, 14.11], [0.0, 0.0, 16.06], [0.0, 2.33, 18.0], [-8.08, -2.33, 18.63], [0.0, 2.33, 20.41], [-8.08, -2.33, 21.05], [-0.03, 0.04, 22.97], [-10.03, -1.11, 24.94], [-8.04, -2.25, 25.37], [-2.03, 5.83, 6.57], [-0.01, 4.66, 7.14], [-2.03, 3.5, 9.11], [-2.03, 5.83, 11.07], [0.0, 4.67, 11.7], [-2.02, 5.83, 13.48], [0.0, 4.67, 14.11], [-2.02, 3.5, 16.06], [-2.02, 5.83, 18.0], [0.0, 4.67, 18.63], [-2.02, 5.83, 20.41], [0.0, 4.67, 21.05], [-2.07, 3.46, 23.0], [-1.97, 5.75, 24.91], [-0.01, 4.68, 25.3], [-4.14, 1.72, 44.33], [-4.18, 5.25, 44.53], [-4.13, 5.23, 42.24], [-2.47, 3.42, 42.32], [-5.83, 3.53, 42.32], [-4.16, 1.73, 39.72], [-4.16, 5.23, 39.72], [-4.16, 5.23, 37.32], [-2.48, 3.48, 37.32], [-5.84, 3.48, 37.32], [-4.16, 1.73, 34.93], [-4.16, 5.23, 34.93], [-4.16, 5.23, 32.53], [-2.48, 3.48, 32.53], [-5.84, 3.48, 32.53], [-4.13, 1.69, 30.76], [-3.87, -1.14, 30.1], [-4.02, 4.53, 28.04], [-4.02, 2.01, 27.44], [-5.88, 3.35, 28.92], [-0.77, 5.23, 44.33], [-0.81, 1.75, 44.53], [-0.76, 1.73, 42.24], [-9.21, 3.42, 42.32], [-2.46, 0.03, 42.32], [-0.79, 5.23, 39.72], [-0.79, 1.73, 39.72], [-0.79, 1.73, 37.32], [-9.21, 3.48, 37.32], [-2.48, -0.02, 37.32], [-0.79, 5.23, 34.93], [-0.79, 1.73, 34.93], [-0.79, 1.73, 32.53], [-9.21, 3.48, 32.53], [-2.48, -0.02, 32.53], [-0.64, 5.01, 30.2], [-1.03, 2.1, 30.17], [-1.81, 1.06, 27.87], [-8.29, 2.49, 27.37], [-1.87, 5.74, 27.37], [-7.51, -1.78, 44.33], [-7.55, 1.75, 44.53], [-7.5, 1.73, 42.24], [-5.84, -0.08, 42.32], [-9.2, 0.03, 42.32], [-7.53, -1.77, 39.72], [-7.53, 1.73, 39.72], [-7.53, 1.73, 37.32], [-5.84, -0.02, 37.32], [-9.21, -0.02, 37.32], [-7.53, -1.77, 34.93], [-7.53, 1.73, 34.93], [-7.53, 1.73, 32.53], [-5.84, -0.02, 32.53], [-9.21, -0.02, 32.53], [-8.08, -1.92, 29.62], [-7.84, 1.28, 30.16], [-6.51, 1.31, 28.03], [-5.81, -1.2, 27.45], [-10.07, -1.21, 27.38]], "largest_force_eV_per_A": 0.025}, "notes_on_the_results": {"warnings": ["The slab of CsPbF₃ carries a field, by which its levels are put 0.15 eV higher at the interface than in its middle. The values are less sure for that.", "The joined cell has rearranged, moving an atom of F in CsPbF₃ by 2.1 Å, and another search could end elsewhere.", "The crystals have begun to react or mix, and the values include that. These atoms have lost at least half of their shortest bonds to their own crystal, and are bonded to the other: 2 F of CsPbF₃ (from Pb to La).", "The comparison with measurements had no search of the whole zone, and took every spin–orbit shift from r²SCAN, so it doesn't test how the edges of CsPbF₃ are found here."]}, "run_times": ["structure search with the learned potential PET-MAD and D3 (135 atoms): 245 s on 16 vCPUs (AMD EPYC).", "r²SCAN+rVV10 potentials and edges of a bulk crystal in our DFT code, 2 runs (5 atoms): 5 s each on 16 vCPUs (AMD EPYC).", "HSE06 band edges of a bulk crystal in our DFT code, 2 runs (5 atoms): 5 to 8 s each on 16 vCPUs (AMD EPYC).", "r²SCAN+rVV10 relaxation of a slab in our DFT code, 5 runs (60 to 135 atoms): 38 to 808 s each on 16 vCPUs (Intel Xeon).", "r²SCAN+rVV10 single point of a slab in our DFT code, 5 runs (60 to 135 atoms): 48 to 239 s each on 16 vCPUs (Intel Xeon).", "HSE06 band edges of La₂O₂S, at listed points and over the zone, in our DFT code (5 atoms): 16 s on 16 vCPUs (AMD EPYC).", "HSE06 band edges of CsPbF₃, at listed points and over the zone, in our DFT code (5 atoms): 9 s on 16 vCPUs (AMD EPYC).", "HSE06 band edges of CsPbF₃ over the zone, without and with spin–orbit coupling, each started from r²SCAN, in our DFT code (5 atoms): 24 s on 16 vCPUs (Intel Xeon)."]}